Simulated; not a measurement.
{"subject": "Diffusion of the Ir vacancy along the coincidence interface of IrAl(110) with Ta-terminated WC-type TaN(0001)", "series": ["Vacancies, alone or with a guest, diffusing along the coincidence interface of IrAl(110) with Ta-terminated WC-type TaN(0001), in which the moving element changes", "Diffusion of the Ir vacancy along interfaces of IrAl (CsCl type), in which the liner or cap changes"], "method": "Plane-wave PAW r²SCAN, at a cutoff of 570 eV, with no spin–orbit coupling, zero-point energy, tunnelling or entropy. The periodic cell has 220 sites and one defect, 9.9 Å from its images. Its size is fixed, as are the atoms at its second interface, 13.0 Å away through the IrAl and 11.1 Å on the other side. The perfect crystal's cell has 128 sites, and meshes that are about as dense. The perfect crystal's lowest form was also relaxed in r²SCAN in a cell of 432 sites. That changes its lowest energy by -0.14 eV in r²SCAN, and the segregation energies count from there. PBEsol and RPBE take r²SCAN's change. The perfect crystal's barriers are still the smaller cell's. A learned potential proposed the defect's forms and the hops between them, some of several atoms at once, from 4.5 Å into the IrAl, where heights are negative, to 1.0 Å beyond the interface. An optimiser of ours then relaxed on r²SCAN's forces the forms that might be lowest, and the forms and saddles of the lowest routes, aiming at 0.03 eV/Å, on 4 k-points and with a Gaussian smearing of 0.25 eV. Those runs had no spin. Hops in which atoms pass from site to site in a ring round the cell, or that take an antisite about half its width from the rest of the defect, were left out. Each relaxed hop was traced from end to end, in steps that move no atom by more than about 1 Å, so a short one may have no points but its ends and its top. No frequencies were calculated. Each energy is a single point on 21 k-points, with a search for lower electronic states, extrapolated from a smearing of 0.15 eV. There the program solves a few k-points and interpolates to the rest, and the search's trials take a coarser mesh. The other methods are such single points on r²SCAN's deciding structures, on 21 k-points, scaled to their own volume of IrAl: PBEsol (480 eV, lengths × 0.9984) and RPBE (480 eV, lengths × 1.0128). Lengths, charges and moments are r²SCAN's. A route is a chain of hops that carries the defect on without end, at least partly along the named direction, and its migration barrier is its highest point over that defect's lowest form. Either element could hop into the vacancy, making antisites near it (up to three in the search's starts), so the defect is any such group that lacks one Ir atom, and it travels whole. Routes that need a second vacancy are left out. The clean interface has the crystal's composition, and a strongly bound defect may mean that a real one doesn't. Each migration barrier counts from the lowest state in its own cell, so where the interface binds the mover it can have a higher one than the crystal and still carry more.", "known_errors": "In random cases without a gap, a second search, twice as hard and on another potential, changed the easiest direction's value by 0.03 eV on average (2% of the mean value), and by over 0.1 eV in 4 of 32, and the other direction's by 0.02 eV on average (1% of the mean value), and by over 0.1 eV in 3 of 32. In tests, mostly of metals' grain boundaries, a new search in a cell of about twice the area changed the easiest direction's value by 0.15 eV on average (8% of the mean value), and by over 0.1 eV in 7 of 12, and the other direction's by 0.13 eV on average (6% of the mean value), and by over 0.1 eV in 3 of 11. One ordered boundary or interface at 0 K isn't a real one, which is more disordered and has many routes. Perfect IrAl is barely stable against vacancies, and in r²SCAN slightly unstable. ", "lab_check": "This sort missed its lab check, of activation energies along wires' interfaces. Differences between liners or caps were off by 0.39 eV, or 128% of their measured size. Real liners and caps are often amorphous, and ours are crystals.", "clean_interface": {"method": "r²SCAN", "surface_cells_of_wire_and_partner": [9, 16], "angle_between_their_shortest_lattice_vectors_deg": 5.9, "wire_strain_percent": 0, "partner_principal_strains_percent": [-0.4, -4.2], "wire_thickness_A": 13.0, "partner_thickness_A": 11.1, "wire_atoms_in_a_full_layer": 18, "wire_atoms_added_at_the_interface": 0, "wires_outer_layers": [{"atoms": 18, "spacing_from_the_partners_first_layer_A": 2.38}], "pairs_across_the_interface": {"Al-N": {"shortest_A": 3.87}, "Al-Ta": {"shortest_A": 2.74, "within_3.49_A": {"pairs_per_nm2": 24.5, "mean_A": 2.96}}, "Ir-N": {"shortest_A": 3.82}, "Ir-Ta": {"shortest_A": 2.73, "within_3.73_A": {"pairs_per_nm2": 27.2, "mean_A": 3.01}}}, "work_of_separation_J_m2": 4.76, "work_of_parting_one_layer_within_the_wire_J_m2": 3.9, "found_by": "learned potentials' searches over translations and the number of the wire's formula units, with the lowest forms relaxed in r²SCAN. The orientation and termination were chosen, and the interface was kept sharp."}, "in_the_perfect_crystal": [{"defect": "the Ir vacancy", "searched": {"PET-MAD": {"starts": 131, "forms": 63, "paths": 118}, "r²SCAN": {"forms": 9, "paths": 2, "further_tops_looked_at": 1}}, "forms": [{"form": "A", "emptiest_Ir_site_before_it_was_emptied": {"neighbours_A": {"Al": [2.59, 2.59, 2.59, 2.59, 2.59, 2.59, 2.59, 2.59], "Ir": [2.99, 2.99, 2.99, 2.99, 2.99, 2.99]}, "next_atom_beyond_those_A": 4.23, "Voronoi_volume_A3": 13.4}, "nearest_atom_to_that_site_now_A": 2.45, "over_the_lowest_form_eV": {"r²SCAN": 0.0}}, {"form": "B", "antisites": ["Al on Ir, 5.0 Å from the empty site"], "element_of_the_empty_site": "Al", "emptiest_Al_site_before_it_was_emptied": {"neighbours_A": {"Ir": [2.59, 2.59, 2.59, 2.59, 2.59, 2.59, 2.59, 2.59], "Al": [2.99, 2.99, 2.99, 2.99, 2.99, 2.99]}, "next_atom_beyond_those_A": 4.23, "Voronoi_volume_A3": 13.4}, "nearest_atom_to_that_site_now_A": 2.6, "over_the_lowest_form_eV": {"r²SCAN": 2.89}}, {"form": "C", "antisites": ["Al on Ir, 3.0 Å from the empty site", "Ir on Al, 2.6 Å from the empty site"], "element_of_the_empty_site": "Ir", "emptiest_Ir_site_before_it_was_emptied": {"neighbours_A": {"Al": [2.59, 2.59, 2.59, 2.59, 2.59, 2.59, 2.59, 2.59], "Ir": [2.99, 2.99, 2.99, 2.99, 2.99, 2.99]}, "next_atom_beyond_those_A": 4.23, "Voronoi_volume_A3": 13.4}, "nearest_atom_to_that_site_now_A": 2.09, "over_the_lowest_form_eV": {"r²SCAN": 3.68}}, {"form": "D", "emptiest_Ir_site_before_it_was_emptied": {"neighbours_A": {"Al": [2.59, 2.59, 2.59, 2.59, 2.59, 2.59, 2.59, 2.59], "Ir": [2.99, 2.99, 2.99, 2.99, 2.99, 2.99]}, "next_atom_beyond_those_A": 4.23, "Voronoi_volume_A3": 13.4}, "nearest_atom_to_that_site_now_A": 1.66, "host_atoms_well_off_their_sites": 2, "over_the_lowest_form_eV": {"r²SCAN": 3.94}}, {"form": "E", "antisites": ["Al on Ir, 4.2 Å from the empty site", "Ir on Al, 5.0 Å from the empty site"], "element_of_the_empty_site": "Ir", "emptiest_Ir_site_before_it_was_emptied": {"neighbours_A": {"Al": [2.59, 2.59, 2.59, 2.59, 2.59, 2.59, 2.59, 2.59], "Ir": [2.99, 2.99, 2.99, 2.99, 2.99, 2.99]}, "next_atom_beyond_those_A": 4.23, "Voronoi_volume_A3": 13.4}, "nearest_atom_to_that_site_now_A": 2.34, "over_the_lowest_form_eV": {"r²SCAN": 4.22}}, {"form": "F", "antisites": ["Al on Ir, 2.6 Å from the empty site", "Al on Ir, 2.6 Å from the empty site"], "atoms_between_sites": ["Ir"], "element_of_the_empty_site": "Al", "emptiest_Al_site_before_it_was_emptied": {"neighbours_A": {"Ir": [2.59, 2.59, 2.59, 2.59, 2.59, 2.59, 2.59, 2.59], "Al": [2.99, 2.99, 2.99, 2.99, 2.99, 2.99]}, "next_atom_beyond_those_A": 4.23, "Voronoi_volume_A3": 13.4}, "nearest_atom_to_that_site_now_A": 2.13, "over_the_lowest_form_eV": {"r²SCAN": 4.38}}, {"form": "G", "antisites": ["Al on Ir, 5.2 Å from the empty site", "Ir on Al, 5.0 Å from the empty site"], "element_of_the_empty_site": "Ir", "emptiest_Ir_site_before_it_was_emptied": {"neighbours_A": {"Al": [2.59, 2.59, 2.59, 2.59, 2.59, 2.59, 2.59, 2.59], "Ir": [2.99, 2.99, 2.99, 2.99, 2.99, 2.99]}, "next_atom_beyond_those_A": 4.23, "Voronoi_volume_A3": 13.4}, "nearest_atom_to_that_site_now_A": 2.44, "over_the_lowest_form_eV": {"r²SCAN": 4.44}}, {"form": "H", "antisites": ["Al on Ir, 4.2 Å from the empty site", "Ir on Al, 2.6 Å from the empty site"], "element_of_the_empty_site": "Ir", "emptiest_Ir_site_before_it_was_emptied": {"neighbours_A": {"Al": [2.59, 2.59, 2.59, 2.59, 2.59, 2.59, 2.59, 2.59], "Ir": [2.99, 2.99, 2.99, 2.99, 2.99, 2.99]}, "next_atom_beyond_those_A": 4.23, "Voronoi_volume_A3": 13.4}, "nearest_atom_to_that_site_now_A": 2.11, "over_the_lowest_form_eV": {"r²SCAN": 4.57}}], "main_hops": [{"hop": 1, "between_forms": ["F", "C"], "atoms_that_move_A": [["Al", 2.06]], "Al_at_the_top": {"neighbours_A": {"Ir": [2.39, 2.51, 2.52], "Al": [2.45, 2.62, 2.62, 2.74, 2.84, 2.84]}, "next_atom_beyond_those_A": 3.13, "Voronoi_volume_A3": 15.0, "Bader_charge_e": 2.08}, "top_over_its_two_ends_eV": {"r²SCAN": [0.01, 0.71]}, "top_over_the_lowest_form_eV": {"r²SCAN": 4.39}}, {"hop": 2, "between_forms": ["A", "C"], "atoms_that_move_A": [["Al", 2.66], ["Ir", 2.1]], "Al_at_the_top": {"neighbours_A": {"Ir": [2.37, 2.79, 2.8, 2.83, 3.11, 3.11], "Al": [2.53, 2.62, 2.63, 2.65, 2.7, 2.7, 2.71]}, "next_atom_beyond_those_A": 4.07, "Voronoi_volume_A3": 13.6}, "top_over_its_two_ends_eV": {"r²SCAN": [4.77, 1.09]}, "top_over_the_lowest_form_eV": {"r²SCAN": 4.77}}], "lowest_route_in_any_direction": {"hops_in_a_repeat": 4, "repeat_A": 2.99, "highest_hop": 2, "migration_barrier_eV": {"r²SCAN": 4.77, "PBEsol": 4.57, "RPBE": 4.24}}}], "at_the_interface": [{"defect": "the Ir vacancy", "searched": {"PET-MAD": {"starts": 803, "forms": 268, "paths": 385}, "r²SCAN": {"forms": 18, "paths": 9, "further_tops_looked_at": 1}}, "forms": [{"form": "A", "emptiest_Ir_site_before_it_was_emptied": {"height_A": -3.39, "neighbours_A": {"Al": [2.55, 2.57, 2.58, 2.58, 2.59, 2.6, 2.63, 2.65], "Ir": [2.96, 2.97, 2.98, 2.98, 3.02, 3.02]}, "next_atom_beyond_those_A": 4.19, "Voronoi_volume_A3": 13.4}, "nearest_atom_to_that_site_now_A": 2.4, "over_the_lowest_form_eV": {"r²SCAN": 0.0}}, {"form": "B", "emptiest_Ir_site_before_it_was_emptied": {"height_A": -3.4, "neighbours_A": {"Al": [2.55, 2.56, 2.57, 2.59, 2.6, 2.6, 2.61, 2.67], "Ir": [2.96, 2.96, 2.98, 2.99, 3.0, 3.01]}, "next_atom_beyond_those_A": 4.19, "Voronoi_volume_A3": 13.4}, "nearest_atom_to_that_site_now_A": 2.4, "over_the_lowest_form_eV": {"r²SCAN": 0.03}}, {"form": "C", "emptiest_Ir_site_before_it_was_emptied": {"height_A": -3.34, "neighbours_A": {"Al": [2.57, 2.58, 2.59, 2.6, 2.6, 2.6, 2.61, 2.64], "Ir": [2.98, 2.98, 2.98, 3.0, 3.04, 3.05]}, "next_atom_beyond_those_A": 4.2, "Voronoi_volume_A3": 13.5}, "nearest_atom_to_that_site_now_A": 2.43, "over_the_lowest_form_eV": {"r²SCAN": 0.14}}, {"form": "D", "emptiest_Ir_site_before_it_was_emptied": {"height_A": -1.24, "neighbours_A": {"Al": [2.52, 2.55, 2.57, 2.58, 2.59, 2.61], "Ta": [2.74, 2.87, 3.23], "Ir": [2.97, 2.98, 3.01, 3.02]}, "next_atom_beyond_those_A": 3.83, "Voronoi_volume_A3": 14.2}, "nearest_atom_to_that_site_now_A": 2.33, "over_the_lowest_form_eV": {"r²SCAN": 0.14}}, {"form": "E", "emptiest_Ir_site_before_it_was_emptied": {"height_A": -3.33, "neighbours_A": {"Al": [2.57, 2.58, 2.58, 2.59, 2.6, 2.61, 2.62, 2.63], "Ir": [2.98, 2.98, 3.0, 3.01, 3.01, 3.07]}, "next_atom_beyond_those_A": 4.21, "Voronoi_volume_A3": 13.5}, "nearest_atom_to_that_site_now_A": 2.43, "over_the_lowest_form_eV": {"r²SCAN": 0.16}}, {"form": "F", "emptiest_Ir_site_before_it_was_emptied": {"height_A": -3.31, "neighbours_A": {"Al": [2.58, 2.59, 2.59, 2.59, 2.6, 2.6, 2.6, 2.64], "Ir": [2.98, 2.98, 2.99, 3.01, 3.05, 3.06]}, "next_atom_beyond_those_A": 4.22, "Voronoi_volume_A3": 13.6}, "nearest_atom_to_that_site_now_A": 2.44, "over_the_lowest_form_eV": {"r²SCAN": 0.16}}, {"form": "G", "emptiest_Ir_site_before_it_was_emptied": {"height_A": -3.31, "neighbours_A": {"Al": [2.57, 2.59, 2.59, 2.59, 2.59, 2.6, 2.61, 2.64], "Ir": [2.99, 3.0, 3.0, 3.01, 3.03, 3.06]}, "next_atom_beyond_those_A": 4.21, "Voronoi_volume_A3": 13.6}, "nearest_atom_to_that_site_now_A": 2.43, "over_the_lowest_form_eV": {"r²SCAN": 0.17}}, {"form": "H", "emptiest_Ir_site_before_it_was_emptied": {"height_A": -1.25, "neighbours_A": {"Al": [2.54, 2.54, 2.55, 2.55, 2.57, 2.65], "Ta": [2.74, 3.03, 3.07], "Ir": [2.98, 3.0, 3.01, 3.05]}, "next_atom_beyond_those_A": 3.98, "Voronoi_volume_A3": 14.2}, "nearest_atom_to_that_site_now_A": 2.27, "over_the_lowest_form_eV": {"r²SCAN": 0.23}}, {"form": "I", "emptiest_Ir_site_before_it_was_emptied": {"height_A": -1.21, "neighbours_A": {"Al": [2.54, 2.54, 2.58, 2.6, 2.63, 2.63], "Ta": [2.74, 2.79], "Ir": [2.95, 2.97, 3.0, 3.03]}, "next_atom_beyond_those_A": 3.39, "Voronoi_volume_A3": 14.2}, "nearest_atom_to_that_site_now_A": 2.36, "over_the_lowest_form_eV": {"r²SCAN": 0.26}}, {"form": "J", "emptiest_Ir_site_before_it_was_emptied": {"height_A": -1.19, "neighbours_A": {"Al": [2.54, 2.56, 2.58, 2.59, 2.59, 2.68], "Ta": [2.73, 2.88, 3.26], "Ir": [3.03, 3.03, 3.05, 3.09]}, "next_atom_beyond_those_A": 3.63, "Voronoi_volume_A3": 14.6}, "nearest_atom_to_that_site_now_A": 2.14, "over_the_lowest_form_eV": {"r²SCAN": 0.6}}, {"form": "K", "antisites": ["Al on Ir, 3.0 Å from the empty site", "Ir on Al, 2.5 Å from the empty site"], "element_of_the_empty_site": "Ir", "emptiest_Ir_site_before_it_was_emptied": {"height_A": -1.24, "neighbours_A": {"Al": [2.52, 2.55, 2.57, 2.58, 2.59, 2.61], "Ta": [2.74, 2.87, 3.23], "Ir": [2.97, 2.98, 3.01, 3.02]}, "next_atom_beyond_those_A": 3.83, "Voronoi_volume_A3": 14.2}, "nearest_atom_to_that_site_now_A": 2.08, "over_the_lowest_form_eV": {"r²SCAN": 2.43}}, {"form": "L", "antisites": ["Al on Ir, 3.0 Å from the empty site", "Ir on Al, 2.6 Å from the empty site"], "element_of_the_empty_site": "Ir", "emptiest_Ir_site_before_it_was_emptied": {"height_A": -1.21, "neighbours_A": {"Al": [2.54, 2.54, 2.58, 2.6, 2.63, 2.63], "Ta": [2.74, 2.79], "Ir": [2.95, 2.97, 3.0, 3.03]}, "next_atom_beyond_those_A": 3.39, "Voronoi_volume_A3": 14.2}, "nearest_atom_to_that_site_now_A": 2.27, "over_the_lowest_form_eV": {"r²SCAN": 2.44}}, {"form": "M", "antisites": ["Al on Ir, 4.2 Å from the empty site"], "atoms_between_sites": ["Ir"], "element_of_the_empty_site": "Ir", "emptiest_Ir_site_before_it_was_emptied": {"height_A": -1.21, "neighbours_A": {"Al": [2.54, 2.54, 2.58, 2.6, 2.63, 2.63], "Ta": [2.74, 2.79], "Ir": [2.95, 2.97, 3.0, 3.03]}, "next_atom_beyond_those_A": 3.39, "Voronoi_volume_A3": 14.2}, "nearest_atom_to_that_site_now_A": 2.0, "over_the_lowest_form_eV": {"r²SCAN": 2.94}}, {"form": "N", "antisites": ["Al on Ir, 4.2 Å from the empty site"], "atoms_between_sites": ["Al", "Ir"], "element_of_the_empty_site": "Ir", "emptiest_Ir_site_before_it_was_emptied": {"height_A": -1.19, "neighbours_A": {"Al": [2.54, 2.56, 2.58, 2.59, 2.59, 2.68], "Ta": [2.73, 2.88, 3.26], "Ir": [3.03, 3.03, 3.05, 3.09]}, "next_atom_beyond_those_A": 3.63, "Voronoi_volume_A3": 14.6}, "nearest_atom_to_that_site_now_A": 1.79, "over_the_lowest_form_eV": {"r²SCAN": 2.99}}], "main_hops": [{"hop": 1, "between_forms": ["D", "H"], "atoms_that_move_A": [["Ir", 3.21]], "Ir_at_the_top": {"height_A": -0.9, "neighbours_A": {"Al": [2.22, 2.48, 2.49], "Ta": [2.46]}, "next_atom_beyond_those_A": 2.85, "Voronoi_volume_A3": 17.2}, "top_over_its_two_ends_eV": {"r²SCAN": [3.14, 3.06]}, "top_over_the_lowest_form_eV": {"r²SCAN": 3.29}}, {"hop": 2, "between_forms": ["I", "K"], "atoms_that_move_A": [["Al", 2.62], ["Ir", 2.14]], "Al_at_the_top": {"height_A": -1.17, "neighbours_A": {"Ir": [2.4, 2.83, 2.89, 3.09], "Al": [2.5, 2.65, 2.7, 2.71, 2.75], "Ta": [2.77, 2.79, 3.11]}, "next_atom_beyond_those_A": 3.77, "Voronoi_volume_A3": 14.7}, "top_over_its_two_ends_eV": {"r²SCAN": [3.04, 0.87]}, "top_over_the_lowest_form_eV": {"r²SCAN": 3.3}}, {"hop": 3, "between_forms": ["N", "M"], "atoms_that_move_A": [["Al", 2.12], ["Al", 1.9], ["Ir", 1.17]], "Al_at_the_top": {"height_A": -1.14, "neighbours_A": {"Ir": [2.45, 2.48, 2.51], "Al": [2.68, 2.69], "Ta": [2.73, 2.84]}, "next_atom_beyond_those_A": 3.09, "Voronoi_volume_A3": 16.8}, "top_over_its_two_ends_eV": {"r²SCAN": [0.31, 0.36]}, "top_over_the_lowest_form_eV": {"r²SCAN": 3.3}}, {"hop": 4, "between_forms": ["D", "L"], "atoms_that_move_A": [["Al", 2.45], ["Ir", 2.34]], "Al_at_the_top": {"height_A": -1.14, "neighbours_A": {"Ir": [2.42, 2.84, 3.09, 3.16], "Al": [2.53, 2.67, 2.69, 2.71, 2.8], "Ta": [2.73, 2.85, 3.01]}, "next_atom_beyond_those_A": 3.86, "Voronoi_volume_A3": 15.1}, "top_over_its_two_ends_eV": {"r²SCAN": [3.21, 0.92]}, "top_over_the_lowest_form_eV": {"r²SCAN": 3.36}}], "lowest_route_along_[001]": {"hops_in_a_repeat": 8, "repeat_A": {"[001]": 8.98, "[1-10]": 4.23}, "highest_hop": 4, "migration_barrier_eV": {"r²SCAN": 3.36, "PBEsol": 3.21, "RPBE": 2.95}}, "lowest_route_along_[1-10]": {"hops_in_a_repeat": 8, "repeat_A": {"[001]": 8.98, "[1-10]": 4.23}, "highest_hop": 4, "migration_barrier_eV": {"r²SCAN": 3.36, "PBEsol": 3.21, "RPBE": 2.95}}}], "result": {"in the perfect crystal": {"migration_barrier_eV": {"r²SCAN": 4.77, "PBEsol": 4.57, "RPBE": 4.24}}, "along [001]": {"migration_barrier_eV": {"r²SCAN": 3.36, "PBEsol": 3.21, "RPBE": 2.95}}, "along [1-10]": {"migration_barrier_eV": {"r²SCAN": 3.36, "PBEsol": 3.21, "RPBE": 2.95}}, "segregation_energy_eV_negative_if_bound": {"r²SCAN": 1.03, "PBEsol": 0.96, "RPBE": 0.91}, "easiest_top_over_the_lowest_state_in_the_perfect_crystal_eV": {"r²SCAN": 4.39, "PBEsol": 4.17, "RPBE": 3.86}, "easiest_direction_less_the_perfect_crystal_eV": {"r²SCAN": -1.42, "PBEsol": -1.37, "RPBE": -1.29}, "agreement": "The methods agree on the sign. In r²SCAN, PBEsol and RPBE the migration barrier is lower along the interface. They span 0.13 eV, or 9% of the largest.", "with_the_segregation_energy_counted": {"about": "That difference plus the segregation energy is the change in the activation energy of the flux that this defect carries, while it's dilute and in equilibrium with the perfect crystal. A strongly bound one soon fills its sites, and then gains less. Another defect may carry more.", "easiest_direction_less_the_perfect_crystal_eV": {"r²SCAN": -0.38, "PBEsol": -0.4, "RPBE": -0.38}, "agreement": "The methods agree on the sign. In r²SCAN, PBEsol and RPBE that flux has a lower activation energy along the interface. They span 0.02 eV, or 5% of the largest."}, "log10_rates": {"about": "The common logarithm of (kT/h) exp(−E/kT), per second, with that migration barrier as E. The prefactor is assumed, and entropies and correlation are left out, so it may be off by a few powers of ten. It's for a defect that is already there.", "at_100_C": {"easiest direction": {"r²SCAN": -32.5, "PBEsol": -30.5, "RPBE": -27.0, "spread": 5.5}, "perfect crystal": {"r²SCAN": -51.5, "PBEsol": -48.8, "RPBE": -44.4, "spread": 7.1}}, "at_400_C": {"easiest direction": {"r²SCAN": -12.0, "PBEsol": -10.9, "RPBE": -8.9, "spread": 3.1}, "perfect crystal": {"r²SCAN": -22.6, "PBEsol": -21.1, "RPBE": -18.6, "spread": 4.0}}}}, "structures": {"of": "the Ir vacancy, at the interface, relaxed in r²SCAN", "cell_A": [[8.9807, 4.2335, 0.0], [-8.9807, 8.4671, 0.0], [-0.5475, 1.3397, 24.128]], "interface_at_z_A": 12.06, "symbols": "Al Al Al Al Al Al Al Al Al N N N N N N N N N N N N N N N N Ta Ta Ta Ta Ta Ta Ta Ta Ta Ta Ta Ta Ta Ta Ta Ta Ir Ir Ir Ir Ir Ir Ir Ir Ir Al Al Al Al Al Al Al Al Al Al Al Al Al Al Al Al Al Al Al Al Al Al Al Al Al Al Al Al Al Al Al Al Al Al Al Al Al Al Al Al Al Al Al Al Al Ta Ta Ta Ta Ta Ta Ta Ta Ta Ta Ta Ta Ta Ta Ta Ta N N N N N N N N N N N N N N N N Ta Ta Ta Ta Ta Ta Ta Ta Ta Ta Ta Ta Ta Ta Ta Ta N N N N N N N N N N N N N N N N Ta Ta Ta Ta Ta Ta Ta Ta Ta Ta Ta Ta Ta Ta Ta Ta Ir Ir Ir Ir Ir Ir Ir Ir Ir Ir Ir Ir Ir Ir Ir Ir Ir Ir Ir Ir Ir Ir Ir Ir Ir Ir Ir Ir Ir Ir Ir Ir Ir Ir Ir Ir Ir Ir Ir Ir Ir Ir Ir Ir", "lowest_form_A": [[3.87, 2.61, 0.28], [-2.27, 6.85, 0.22], [-2.15, 11.09, 0.26], [0.87, 2.57, 0.29], [0.72, 6.83, 0.22], [0.79, 11.09, 0.25], [3.76, 6.8, 0.23], [-5.24, 6.85, 0.24], [-2.18, 2.55, 0.26], [-1.95, 5.71, 20.5], [-3.05, 8.35, 20.5], [1.94, 2.75, 20.56], [0.83, 5.42, 20.51], [-0.24, 8.09, 20.49], [-1.38, 10.71, 20.54], [-4.21, 10.96, 20.55], [3.62, 5.14, 20.52], [2.54, 7.82, 20.5], [1.43, 10.46, 20.53], [6.43, 4.88, 20.53], [5.32, 7.54, 20.53], [-4.74, 5.98, 20.51], [-5.87, 8.61, 20.51], [0.28, 13.1, 20.53], [-0.87, 3.03, 20.56], [-3.43, 4.99, 21.98], [-4.5, 7.65, 21.97], [0.4, 1.99, 22.04], [-0.69, 4.71, 21.98], [-1.68, 7.38, 21.95], [-2.86, 9.98, 22.02], [-5.72, 10.21, 22.03], [2.09, 4.4, 21.99], [1.09, 7.09, 21.97], [-0.03, 9.74, 22.0], [4.91, 4.15, 22.01], [3.82, 6.78, 22.0], [2.78, 9.49, 21.99], [-7.35, 7.91, 21.99], [-1.23, 12.38, 22.0], [6.56, 6.49, 22.03], [-6.64, 8.97, 0.27], [-3.8, 4.73, 0.18], [-3.69, 8.99, 0.25], [8.36, 4.71, 0.3], [-0.78, 4.68, 0.17], [-0.74, 9.01, 0.24], [2.31, 4.66, 0.25], [2.21, 8.99, 0.21], [5.35, 4.68, 0.31], [3.78, 4.7, 2.37], [-2.2, 8.94, 2.38], [6.8, 4.7, 2.4], [0.78, 4.7, 2.32], [0.78, 8.94, 2.35], [-8.17, 8.94, 2.41], [3.77, 8.93, 2.34], [-5.18, 8.94, 2.4], [-2.22, 4.69, 2.32], [3.78, 6.82, 4.49], [-2.2, 11.05, 4.53], [-2.2, 2.59, 4.5], [0.78, 6.81, 4.48], [0.79, 11.05, 4.52], [0.79, 2.59, 4.52], [-5.19, 6.81, 4.52], [3.78, 2.59, 4.54], [-2.21, 6.81, 4.49], [3.79, 8.93, 6.6], [6.78, 4.7, 6.64], [-2.12, 4.7, 6.7], [0.78, 8.93, 6.62], [-8.2, 8.94, 6.65], [0.71, 4.7, 6.72], [-5.2, 8.93, 6.65], [3.79, 4.71, 6.62], [-2.2, 8.93, 6.63], [-5.2, 6.81, 8.77], [-2.14, 2.68, 8.74], [-2.11, 6.72, 8.73], [0.77, 11.04, 8.81], [0.72, 2.69, 8.77], [0.74, 6.73, 8.71], [3.77, 2.59, 8.79], [3.8, 6.83, 8.72], [-2.22, 11.04, 8.81], [-5.23, 8.92, 10.87], [-2.09, 4.74, 10.77], [-2.2, 8.9, 10.84], [-8.24, 8.94, 10.88], [0.74, 4.74, 10.79], [0.88, 8.93, 10.81], [3.74, 4.74, 10.86], [3.87, 8.94, 10.82], [6.7, 4.72, 10.87], [-3.5, 4.93, 13.23], [-4.6, 7.59, 13.25], [0.55, 2.07, 13.26], [-0.67, 4.7, 13.24], [-1.86, 7.28, 13.23], [-2.88, 10.03, 13.26], [-5.64, 10.29, 13.26], [2.19, 4.47, 13.24], [0.96, 7.01, 13.21], [-0.13, 9.72, 13.24], [5.04, 4.22, 13.27], [3.82, 6.77, 13.22], [2.66, 9.43, 13.25], [-7.32, 7.89, 13.28], [-1.12, 12.43, 13.28], [6.68, 6.54, 13.24], [-1.99, 5.67, 14.71], [-3.09, 8.34, 14.72], [2.0, 2.79, 14.72], [0.84, 5.42, 14.72], [-0.3, 8.05, 14.69], [-1.38, 10.74, 14.73], [-4.18, 11.01, 14.73], [3.67, 5.17, 14.73], [2.51, 7.78, 14.69], [1.4, 10.45, 14.72], [6.49, 4.91, 14.75], [5.33, 7.52, 14.7], [-4.79, 5.93, 14.71], [-5.87, 8.62, 14.75], [-8.66, 8.89, 14.76], [-0.82, 3.04, 14.71], [-3.46, 4.97, 16.15], [-4.58, 7.62, 16.16], [0.48, 2.07, 16.18], [-0.65, 4.71, 16.15], [-1.78, 7.35, 16.15], [-2.89, 10.01, 16.17], [-5.69, 10.28, 16.18], [2.16, 4.45, 16.16], [1.03, 7.09, 16.15], [-0.09, 9.74, 16.16], [4.97, 4.19, 16.18], [3.84, 6.83, 16.16], [2.71, 9.47, 16.15], [-7.38, 7.89, 16.18], [-1.2, 12.39, 16.18], [6.65, 6.57, 16.17], [-1.96, 5.68, 17.61], [-3.08, 8.34, 17.61], [1.97, 2.78, 17.63], [0.84, 5.42, 17.61], [-0.27, 8.07, 17.61], [-1.39, 10.72, 17.63], [-4.2, 10.98, 17.63], [3.65, 5.16, 17.63], [2.53, 7.8, 17.61], [1.41, 10.45, 17.62], [6.46, 4.89, 17.64], [5.33, 7.54, 17.62], [-4.77, 5.95, 17.61], [-5.88, 8.6, 17.63], [-8.69, 8.87, 17.64], [-0.84, 3.04, 17.63], [-3.45, 4.98, 19.07], [-4.57, 7.63, 19.07], [0.47, 2.06, 19.1], [-0.65, 4.71, 19.07], [-1.76, 7.36, 19.06], [-2.89, 10.01, 19.08], [-5.7, 10.27, 19.09], [2.15, 4.44, 19.08], [1.04, 7.1, 19.06], [-0.08, 9.75, 19.08], [4.96, 4.18, 19.09], [3.84, 6.83, 19.07], [2.73, 9.48, 19.07], [-7.38, 7.89, 19.09], [-1.21, 12.38, 19.1], [6.64, 6.56, 19.09], [2.31, 2.58, 2.44], [-3.71, 6.83, 2.39], [-3.68, 11.05, 2.46], [-0.7, 2.58, 2.4], [-0.73, 6.82, 2.37], [-0.69, 11.06, 2.43], [2.27, 6.82, 2.37], [-6.69, 6.83, 2.42], [5.27, 6.82, 2.39], [2.28, 4.7, 4.51], [-3.7, 8.93, 4.53], [5.28, 4.7, 4.52], [-0.71, 4.7, 4.49], [-0.71, 8.95, 4.49], [8.28, 4.69, 4.52], [2.28, 8.94, 4.49], [-6.69, 8.94, 4.54], [-3.69, 4.7, 4.5], [2.28, 6.81, 6.59], [-3.7, 11.05, 6.64], [5.29, 6.82, 6.6], [-0.71, 6.83, 6.58], [-0.71, 11.05, 6.65], [-0.7, 2.57, 6.61], [-6.7, 6.82, 6.63], [2.28, 2.59, 6.64], [-3.7, 6.81, 6.62], [2.27, 8.91, 8.69], [5.3, 4.72, 8.73], [-3.7, 4.7, 8.68], [-0.71, 8.92, 8.72], [8.27, 4.71, 8.75], [-6.72, 8.94, 8.75], [2.31, 4.72, 8.7], [-3.71, 8.92, 8.74], [-6.68, 6.78, 10.88], [5.3, 6.87, 10.88], [-3.63, 6.79, 10.82], [-0.79, 11.03, 10.94], [-0.75, 2.59, 10.92], [-0.61, 6.89, 10.86], [2.2, 2.64, 10.91], [2.34, 6.85, 10.86], [-3.8, 11.07, 10.94]], "top_of_the_easiest_route_A": [[3.87, 2.61, 0.28], [-2.27, 6.85, 0.22], [-2.15, 11.09, 0.26], [0.87, 2.57, 0.29], [0.72, 6.83, 0.22], [0.79, 11.09, 0.25], [3.76, 6.8, 0.23], [-5.24, 6.85, 0.24], [-2.18, 2.55, 0.26], [-1.95, 5.71, 20.5], [-3.05, 8.35, 20.5], [1.94, 2.75, 20.56], [0.83, 5.42, 20.51], [-0.24, 8.09, 20.49], [-1.38, 10.71, 20.54], [-4.21, 10.96, 20.55], [3.62, 5.14, 20.52], [2.54, 7.82, 20.5], [1.43, 10.46, 20.53], [6.43, 4.88, 20.53], [5.32, 7.54, 20.53], [-4.74, 5.98, 20.51], [-5.87, 8.61, 20.51], [0.28, 13.1, 20.53], [-0.87, 3.03, 20.56], [-3.43, 4.99, 21.98], [-4.5, 7.65, 21.97], [0.4, 1.99, 22.04], [-0.69, 4.71, 21.98], [-1.68, 7.38, 21.95], [-2.86, 9.98, 22.02], [-5.72, 10.21, 22.03], [2.09, 4.4, 21.99], [1.09, 7.09, 21.97], [-0.03, 9.74, 22.0], [4.91, 4.15, 22.01], [3.82, 6.78, 22.0], [2.78, 9.49, 21.99], [-7.35, 7.91, 21.99], [-1.23, 12.38, 22.0], [6.56, 6.49, 22.03], [-6.64, 8.97, 0.27], [-3.8, 4.73, 0.18], [-3.69, 8.99, 0.25], [8.36, 4.71, 0.3], [-0.78, 4.68, 0.17], [-0.74, 9.01, 0.24], [2.31, 4.66, 0.25], [2.21, 8.99, 0.21], [5.35, 4.68, 0.31], [3.77, 4.68, 2.36], [-2.22, 8.91, 2.38], [6.78, 4.68, 2.4], [0.76, 4.67, 2.32], [0.76, 8.91, 2.36], [-8.19, 8.91, 2.41], [3.74, 8.9, 2.33], [-5.2, 8.91, 2.4], [-2.25, 4.66, 2.31], [3.74, 6.77, 4.49], [-2.24, 11.0, 4.54], [-2.25, 2.54, 4.51], [0.74, 6.76, 4.49], [0.75, 11.0, 4.53], [0.76, 2.54, 4.51], [-5.24, 6.76, 4.51], [3.75, 2.53, 4.53], [-2.25, 6.76, 4.5], [3.72, 8.86, 6.61], [6.72, 4.63, 6.63], [-2.25, 4.62, 6.64], [0.72, 8.86, 6.63], [-8.25, 8.86, 6.64], [0.72, 4.63, 6.62], [-5.26, 8.86, 6.65], [3.72, 4.63, 6.63], [-2.26, 8.86, 6.66], [-5.31, 6.71, 8.81], [-2.25, 2.5, 8.75], [-2.33, 6.71, 8.75], [0.68, 10.93, 8.82], [0.71, 2.53, 8.81], [0.76, 6.7, 8.72], [3.68, 2.5, 8.81], [3.63, 6.7, 8.85], [-2.29, 10.94, 8.81], [-5.39, 8.85, 10.89], [-2.29, 4.49, 10.81], [-2.32, 8.77, 10.88], [-8.33, 8.84, 10.88], [-0.73, 6.47, 10.92], [0.85, 8.65, 10.85], [3.71, 4.64, 10.83], [3.71, 8.69, 10.85], [6.68, 4.61, 10.87], [-3.44, 4.98, 13.23], [-4.51, 7.67, 13.27], [0.55, 2.06, 13.24], [-0.61, 4.71, 13.16], [-1.78, 7.38, 13.27], [-2.82, 10.06, 13.26], [-5.61, 10.31, 13.26], [2.19, 4.47, 13.23], [1.04, 7.16, 13.26], [-0.05, 9.79, 13.24], [5.03, 4.26, 13.26], [3.81, 6.82, 13.18], [2.73, 9.51, 13.28], [-7.27, 7.95, 13.3], [-1.1, 12.46, 13.28], [6.69, 6.55, 13.22], [-1.94, 5.68, 14.68], [-3.05, 8.38, 14.75], [2.01, 2.81, 14.72], [0.86, 5.45, 14.69], [-0.27, 8.11, 14.73], [-1.35, 10.77, 14.73], [-4.15, 11.03, 14.73], [3.66, 5.18, 14.72], [2.54, 7.84, 14.72], [1.43, 10.5, 14.74], [6.5, 4.93, 14.74], [5.34, 7.55, 14.68], [-4.74, 5.98, 14.72], [-5.84, 8.65, 14.76], [-8.64, 8.9, 14.76], [-0.8, 3.06, 14.68], [-3.44, 4.99, 16.14], [-4.55, 7.65, 16.18], [0.5, 2.09, 16.17], [-0.63, 4.73, 16.13], [-1.75, 7.38, 16.16], [-2.86, 10.04, 16.18], [-5.67, 10.3, 16.18], [2.17, 4.47, 16.15], [1.05, 7.11, 16.16], [-0.06, 9.77, 16.17], [4.99, 4.21, 16.17], [3.86, 6.85, 16.15], [2.74, 9.5, 16.17], [-7.36, 7.92, 16.19], [-1.18, 12.42, 16.18], [6.67, 6.59, 16.16], [-1.94, 5.7, 17.6], [-3.06, 8.36, 17.62], [1.98, 2.79, 17.63], [0.85, 5.43, 17.61], [-0.26, 8.09, 17.61], [-1.38, 10.74, 17.63], [-4.19, 11.0, 17.64], [3.66, 5.17, 17.62], [2.55, 7.82, 17.61], [1.43, 10.47, 17.63], [6.47, 4.91, 17.63], [5.35, 7.55, 17.61], [-4.75, 5.97, 17.61], [-5.87, 8.62, 17.63], [-8.68, 8.88, 17.64], [-0.83, 3.06, 17.62], [-3.44, 4.99, 19.07], [-4.56, 7.64, 19.07], [0.47, 2.07, 19.09], [-0.65, 4.72, 19.07], [-1.75, 7.37, 19.06], [-2.88, 10.02, 19.09], [-5.69, 10.28, 19.09], [2.15, 4.45, 19.08], [1.05, 7.1, 19.06], [-0.07, 9.76, 19.08], [4.96, 4.19, 19.09], [3.85, 6.84, 19.07], [2.74, 9.49, 19.07], [-7.37, 7.9, 19.09], [-1.21, 12.4, 19.1], [6.65, 6.57, 19.08], [2.29, 2.55, 2.43], [-3.73, 6.8, 2.39], [-3.7, 11.02, 2.46], [-0.72, 2.56, 2.41], [-0.75, 6.79, 2.37], [-0.72, 11.03, 2.45], [2.25, 6.79, 2.37], [-6.72, 6.8, 2.42], [5.25, 6.79, 2.39], [2.24, 4.65, 4.5], [-3.74, 8.87, 4.54], [5.24, 4.65, 4.52], [-0.75, 4.65, 4.49], [-0.75, 8.87, 4.52], [8.24, 4.66, 4.53], [2.24, 8.88, 4.49], [-6.73, 8.88, 4.52], [-3.74, 4.65, 4.49], [2.23, 6.75, 6.59], [-3.76, 10.97, 6.65], [5.22, 6.74, 6.61], [-0.77, 6.75, 6.62], [-0.77, 10.97, 6.64], [-0.75, 2.51, 6.62], [-6.76, 6.75, 6.62], [2.23, 2.49, 6.62], [-3.77, 6.74, 6.62], [2.22, 8.83, 8.71], [5.22, 4.62, 8.72], [-3.8, 4.58, 8.7], [-0.78, 8.78, 8.78], [8.2, 4.61, 8.72], [-0.81, 4.65, 8.75], [-6.79, 8.83, 8.74], [2.22, 4.58, 8.65], [-3.81, 8.84, 8.76], [-6.85, 6.63, 10.96], [5.26, 6.72, 10.88], [-3.82, 6.63, 10.86], [-0.88, 10.93, 10.94], [-0.77, 2.48, 10.92], [2.13, 2.58, 10.96], [1.64, 6.02, 11.05], [-3.86, 10.99, 10.94]]}, "run_times": ["search for forms and paths on the learned potential PET-MAD, 2 runs (219 atoms): 70 to 8,446 s each on 16 vCPUs (AMD EPYC, AMD EPYC 9755).", "r²SCAN relaxations of forms, paths and saddles in the DFT code, 23 runs (219 atoms): 473 to 9,951 s each on 16 vCPUs (AMD EPYC, Intel Xeon).", "search for forms and paths on the learned potential PET-MAD, 9 runs (127 to 219 atoms): 3 to 1,347 s each on 8 vCPUs (AMD EPYC, AMD EPYC 9755, Intel Xeon).", "force constants on the learned potential PET-MAD, from which DFT's optimiser starts, 4 runs (219 atoms): 70 to 104 s each on 8 vCPUs (AMD EPYC).", "r²SCAN relaxations of forms, paths and saddles in the DFT code, 4 runs (219 atoms): 29 to 72 s each on one H100.", "r²SCAN single point, with a search for lower electronic states, in the DFT code, 10 runs (219 atoms): 1,136 to 2,175 s each on 32 vCPUs (AMD EPYC, Intel Xeon).", "r²SCAN single point, with a search for lower electronic states, in the DFT code, 13 runs (127 to 432 atoms): 36 to 102 s each on one H100.", "PBEsol stresses of the perfect crystal, for its lattice, in the DFT code (2 atoms): 8 s on 16 vCPUs (AMD EPYC).", "PBEsol single point, with a search for lower electronic states, in the DFT code, 4 runs (127 to 219 atoms): 136 to 3,690 s each on 16 vCPUs (AMD EPYC, Intel Xeon).", "PBEsol single point, with a search for lower electronic states, in the DFT code, 2 runs (219 atoms): 41 to 46 s each on one H100.", "RPBE stresses of the perfect crystal, for its lattice, in the DFT code (2 atoms): 8 s on 16 vCPUs (AMD EPYC).", "RPBE single point, with a search for lower electronic states, in the DFT code, 4 runs (127 to 219 atoms): 130 to 1,425 s each on 16 vCPUs (AMD EPYC, Intel Xeon).", "RPBE single point, with a search for lower electronic states, in the DFT code, 2 runs (219 atoms): 45 to 53 s each on one H100.", "r²SCAN single point, with a search for lower electronic states, in the DFT code, 9 runs (127 to 220 atoms): 35 to 68 s each on one H200.", "PBEsol single point, with a search for lower electronic states, in the DFT code, 2 runs (128 to 220 atoms): 20 to 36 s each on one H200.", "RPBE single point, with a search for lower electronic states, in the DFT code, 2 runs (128 to 220 atoms): 28 to 39 s each on one H200.", "r²SCAN relaxations of forms, paths and saddles in the DFT code, 8 runs (127 atoms): 370 to 980 s each on 8 vCPUs (AMD EPYC, Intel Xeon).", "r²SCAN single point, with a search for lower electronic states, in the DFT code (128 atoms): 322 s on 16 vCPUs (AMD EPYC).", "r²SCAN relaxation (127 atoms): 120 s on 8 vCPUs (AMD EPYC).", "r²SCAN relaxation (431 atoms): 20 s on one H100."]}